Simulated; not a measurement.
{"formula": "Zr12Al3Sb", "space_group": "Pmmm", "property": "Bader charges", "method": {"name": "r²SCAN, with Bader's analysis of the density", "program": "our DFT code", "known_error": "In our tests on over 100 crystals, our DFT code's and VASP's mean charges of an element differed by 0.01 e in the median, and by about 0.3 e at most, in perchlorates, where our DFT code's match a calculation with all the electrons."}, "notes": ["Sites are numbered by element in the order of the structure's list, and are given only where an element's atoms differ by 0.05 e or more.", "A Bader charge is not an oxidation state: in a salt it's usually smaller, and in an alloy it also counts how the atoms share the space.", "Our own script averages the atoms' charges, and gives any maximum of the density on a bond between two like atoms of a non-metal or metalloid to those atoms.", "Electrons between the atoms, as in an electride, count as an atom's unless the density has a maximum there.", "The values leave out spin–orbit coupling."], "caution": "The crystal's structure or ground state is in some doubt; see the notes after the results.", "values": {"mean_charges_e": {"Zr": 0.49, "Al": -1.39, "Sb": -1.71}, "charges_of_unlike_sites_e": {"Zr1": 0.45, "Zr2": 0.53, "Zr3": 0.48, "Zr4": 0.51, "Zr5": 0.49}, "mean_basin_volumes_Å3": {"Zr": 19.8, "Al": 25.3, "Sb": 30.5}}, "structure": {"cell": {"a": 5.562, "b": 5.557, "c": 11.141}, "sites": [["Zr", "2m", 0, 0.2502, 0], ["Zr", "2n", 0, 0.2445, 0.5], ["Zr", "2s", 0.5, 0, 0.1238], ["Zr", "2s", 0.5, 0, 0.371], ["Zr", "4x", 0.2478, 0.5, 0.2472], ["Al", "1f", 0.5, 0.5, 0], ["Al", "2q", 0, 0, 0.2523], ["Sb", "1h", 0.5, 0.5, 0.5]], "relaxed_in": "r²SCAN", "starting_structure": "a guess, made by putting other elements into a known structure and scaling its cell"}, "ground_state": {"method": "r²SCAN", "program": "our DFT code", "energy_above_hull_meV_per_atom": 70, "magnetic_order": "ferromagnetic", "kind_of_order_is_decided_in_this_method": false}, "notes_on_the_results": {"notes": ["The remaining notes are on the crystal's structure and ground state.", "The magnetic order is undecided, since the lowest states are too close to rank with confidence. DFT often gives a metal weak moments that the real one lacks, so this one's may not be real."]}, "run_times": {"this_property": ["Our DFT code, r²SCAN single point with Bader charges (16 atoms, 294 k-points, spin-polarised): 72 s on 16 vCPUs (AMD EPYC)."]}}